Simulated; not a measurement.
{"film": "amorphous InGaZnO₄", "defect": "an oxygen vacancy", "series": "Oxygen vacancies in amorphous InGaZnO₄, from site to site", "method": "Plane-wave PAW DFT in our DFT code, at the one k-point (¼, ¼, ¼) and at the film's own fixed lattice. r²SCAN found the structures, with the middle of a smooth cutoff at 330 eV in the searches and then at 540 eV. HSE06, DD-PBE0 and HISS are single points at those structures, at 510 eV. DD-PBE0 has 1/ε∞ = 0.276 of exact exchange, by the film's calculated ε∞, and HISS is a double range-separated hybrid. An even number of electrons was relaxed without spin, and then tested for a lower magnetic state in r²SCAN, but in the hybrids only at saddles with a narrow gap. \"HSE06, relaxed\" is no single point, but has each structure converged again in HSE06. At each charge DFT relaxed starting structures about the site, and for a full shell that stayed there a learned potential proposed more. The lowest form at the site was taken, which needn't be the lowest in the cell. Where hops were searched, it then settled, step by step, into any lower minimum that it reaches with its electrons kept, either over less than 0.2 eV or, if that minimum is no hop away, by a way no higher than its lowest hop. Values are for the settled form unless they say otherwise. A vacancy lies at that O site of the perfect film which is left over when all O are matched to those by the least movement, so it can move while trapped electrons stay on some of the same metals. An ionised one often settles at another site, and its main level then includes that move. Annealing, which wasn't done, would let an ionised one find lower sites and the glass close up further about it, and so raise its levels. A hop moves an O or H by over 1.5 Å to another site, or changes what an H is bonded to. It keeps any trapped electrons at every minimum and saddle on its way, and in r²SCAN has a barrier back of at least 0.15 eV. Its barrier is r²SCAN's highest saddle over the start, with no zero-point energy or correction for images. Where it has several, those within 0.1 eV of that one were tested too, and some lower ones, as where its prefactor is large. Its rate adds the waiting time over any of them that lengthens the wait by a quarter or more in some method. An untested one may still be the slowest. A rate is along that one way, and counts no time in any minimum but the start. A hop's end may fall further. A single hop may be undone, so these aren't the activation energies of diffusion. Climbing-image nudged elastic bands (NEBs) ran towards the likeliest neighbouring minima. A saddle was sought at each hump, and any that converged was relaxed down both sides, until saddles, or NEBs with no hump, joined the two ends, or a few rounds had run. The lowest hops found are given, with each sort of end in turn. Rates are from harmonic transition-state theory with quantum modes and no thermal expansion, times Skodje and Truhlar's tunnelling factor for a parabolic barrier. A prefactor is one saddle's rate divided by exp(−barrier/kT), so it includes the zero-point energy, which the barrier leaves out. Every method's rate has r²SCAN's prefactor, in which any other mode within 15 cm⁻¹ of zero counts as 15. The modes are the whole cell's, at the lower cutoff. Structures and charges are r²SCAN's. In, Ga and Zn count as bonded to O within 2.65, 2.35 and 2.5 Å, and to H within 2.45, 2.2 and 2.25. A bond to O is broken or made if it passes that by 0.15 Å on both sides. Coordinates are in Å from the O, the vacant site, the H or the middle of two H.", "film's_making": "The film is modelled by 8 cubic, periodic and stoichiometric cells of 168 atoms, with no surface and no hydrogen of their own. A learned potential cooled each from a melt, at 10 K/ps from 1,900 to 700 K, at no pressure. r²SCAN relaxed the cells to zero pressure, though a cube keeps a shear stress of about 1 GPa, and aged them: it put a vacancy (neutral, and +2) or a proton at each O, or a hydride beside each metal atom, relaxed, undid that and relaxed again, and kept any form that was over 0.04 eV lower with no O–O or metal–metal bond. A wider search can still find lower ones. A sputtered or ALD film isn't made so, and its structure may differ.", "known_errors": "At 34 sites r²SCAN's search was repeated with twice the effort and another seed. Of their 50 lowest barriers, 37 stayed within 0.05 eV. The rest moved by a median of 24%, and three several-fold, mostly as the defect began in another form. At the full cutoff and with opposite finite differences, 12 hops' r²SCAN prefactors moved by 0.08 of a decade (root mean square; 20%), but the harmonic approximation itself wasn't tested. Converged again in cells eight times as large, in r²SCAN at the lower cutoff, 61 barriers moved by 0.10 eV (root mean square; 12% of their mean), and most where the defect rearranges the film widely. Nine more had saddles whose filled level lay over r²SCAN's conduction edge or within 0.3 eV of it, and at least four of those ionised. Even with their electrons kept at the defect, the nine fell by 25% on average (17% in HSE06 at those structures), and two by over 75%. At the same structures, 31 r²SCAN barriers differed in VASP by 0.05 eV (root mean square; 6%). Against the RPA at the same structures, 36 barriers of defects with H were on average 12% lower in r²SCAN, and 7 to 8% in HSE06 and DD-PBE0, while HISS's scattered by 12%. For 24 of bare vacancies, the root mean square difference was 5% in HSE06 and DD-PBE0, 10% in r²SCAN and 14% in HISS. ", "lab_check": "We found no measured barrier or rate that is known to be this defect's, so these values are unchecked. Models of films' anneals and transistors' drift that were built on like calculations have missed their tests against measurements.", "cell": {"atoms": "In24 Ga24 Zn24 O96", "side_Å": 12.92, "film's_density_g/cm³": 5.84}, "site": "cell 8, site 126 (Ga2Zn), an O that was chosen at random, apart from its cell's others", "charges": [{"charge": "+2", "start": {"vacant_O_site_in_the_perfect_film,_which_isn't_the_chosen_one": {"its_metals_(and_how_many_O_each_has)": "Ga at 1.79 Å (4 O), Zn at 1.93 Å (4 O), Zn at 1.94 Å (4 O)", "Bader_charge_e": -1.3, "electron's_potential_energy_over_the_mean_at_O_eV": 0.61}}, "search": "18 relaxations at neighbouring places, 38 NEBs and 33 saddles", "hops": [{"hop": "the vacancy moves", "saddles_on_the_way": 1, "film's_change": {"furthest_move": "O by 2.48 Å", "move_over_0.5_Å": "8 O, 3 Ga and 2 Zn", "bonds_broken": "3 In–O, 3 Ga–O and 4 Zn–O", "bonds_made": "3 Ga–O and 2 Zn–O"}, "saddle": {"its_unstable_mode_moves_most": "Ga", "moving_O's_metals": "Ga at 1.87 Å (4 O), Zn at 1.92 Å (3 O), Zn at 2.06 Å (4 O)", "atoms_within_3.5_Å_of_the_moving_O_xyz": "O 0.00 0.00 0.00; Ga 0.11 1.51 -1.10; Zn 1.65 -0.91 -0.38; Zn -1.48 -1.32 -0.57; Ga 0.80 0.04 2.49; O -0.57 -1.10 2.64; O 1.42 -2.54 0.62; O 1.83 2.18 -0.91; O 0.45 0.97 -2.85; O -0.96 2.94 -0.81; O -1.29 -1.84 -2.50; O -1.67 -2.97 0.47; O 2.52 -0.49 2.32; O 2.94 -0.62 -1.75", "imaginary_wavenumber_cm⁻¹": 122}, "end": {"metals_about_the_emptied_site": "GaZn3"}, "end_over_the_start_eV": {"r²SCAN": 0.37, "HSE06": 0.37, "DD-PBE0": 0.36, "HISS": 0.31, "HSE06, relaxed": 0.39}, "barrier_eV": {"r²SCAN": 0.91, "HSE06": 0.97, "DD-PBE0": 1.0, "HISS": 1.06, "HSE06, relaxed": 0.99}, "barrier's_range_across_methods": {"eV": 0.15, "percent_of_their_mean": 15}, "zero-point_change_eV": -0.01, "rates": {"100 °C": {"prefactor_THz": 6.2, "log10_of_the_rate_per_second": {"r²SCAN": 0.5, "HSE06": -0.4, "DD-PBE0": -0.7, "HISS": -1.5, "HSE06, relaxed": -0.6}, "range_in_decades": 2.0}, "250 °C": {"prefactor_THz": 6.1, "log10_of_the_rate_per_second": {"r²SCAN": 4.0, "HSE06": 3.4, "DD-PBE0": 3.2, "HISS": 2.6, "HSE06, relaxed": 3.2}, "range_in_decades": 1.4}, "400 °C": {"prefactor_THz": 6.0, "log10_of_the_rate_per_second": {"r²SCAN": 6.0, "HSE06": 5.5, "DD-PBE0": 5.3, "HISS": 4.8, "HSE06, relaxed": 5.4}, "range_in_decades": 1.1}}}, {"hop": "the vacancy moves", "saddles_on_the_way": 2, "film's_change": {"furthest_move": "O by 1.66 Å", "move_over_0.5_Å": "2 O and 3 Ga", "bonds_broken": "1 In–O, 3 Ga–O and 1 Zn–O", "bonds_made": "2 Ga–O and 1 Zn–O"}, "saddle": {"its_unstable_mode_moves_most": "O", "moving_O's_metals": "Zn at 1.79 Å (3 O), Zn at 1.86 Å (4 O)", "atoms_within_3.5_Å_of_the_moving_O_xyz": "O 0.00 0.00 0.00; Zn 1.64 0.55 0.46; Zn 0.18 -1.68 -0.77; O -1.43 -1.42 -2.01; Ga -0.23 -1.05 2.68; Ga -1.96 0.32 -2.33; O -2.18 1.76 -1.26; O 1.48 -1.55 2.36; O 1.67 -1.46 -2.35; O -0.39 0.64 3.21; O 2.03 1.68 2.02; O -1.64 -2.02 2.07; O 0.25 -3.40 0.18; O 3.40 -0.28 0.35", "imaginary_wavenumber_cm⁻¹": 146}, "end": {"metals_about_the_emptied_site": "InGaZn"}, "end_over_the_start_eV": {"r²SCAN": -0.14, "HSE06": -0.14, "DD-PBE0": -0.16, "HISS": -0.27, "HSE06, relaxed": -0.13}, "barrier_eV": {"r²SCAN": 0.97, "HSE06": 1.01, "DD-PBE0": 1.01, "HISS": 0.96, "HSE06, relaxed": 1.02}, "barrier's_range_across_methods": {"eV": 0.07, "percent_of_their_mean": 7}, "zero-point_change_eV": 0.02, "rates": {"100 °C": {"prefactor_THz": 2.5, "log10_of_the_rate_per_second": {"r²SCAN": -0.8, "HSE06": -1.3, "DD-PBE0": -1.2, "HISS": -0.5, "HSE06, relaxed": -1.4}, "range_in_decades": 0.9}, "250 °C": {"prefactor_THz": 2.9, "log10_of_the_rate_per_second": {"r²SCAN": 3.1, "HSE06": 2.7, "DD-PBE0": 2.7, "HISS": 3.2, "HSE06, relaxed": 2.6}, "range_in_decades": 0.6}, "400 °C": {"prefactor_THz": 3.1, "log10_of_the_rate_per_second": {"r²SCAN": 5.2, "HSE06": 4.9, "DD-PBE0": 4.9, "HISS": 5.3, "HSE06, relaxed": 4.8}, "range_in_decades": 0.5}}}, {"hop": "the vacancy moves", "saddles_on_the_way": 2, "at_the_highest": "a rearrangement on the way", "film's_change": {"furthest_move": "O by 1.92 Å", "move_over_0.5_Å": "7 O, 2 Zn and 1 In", "bonds_broken": "2 In–O, 2 Ga–O and 3 Zn–O", "bonds_made": "2 In–O, 1 Ga–O and 7 Zn–O"}, "saddle": {"its_unstable_mode_moves_most": "O", "moving_O's_metals": "Ga at 1.88 Å (5 O), Zn at 1.93 Å (3 O), Zn at 2.13 Å (4 O)", "atoms_within_3.5_Å_of_the_moving_O_xyz": "O 0.00 0.00 0.00; Ga 0.23 -1.45 1.18; Zn -1.51 1.18 0.30; Zn 1.53 0.51 -1.39; Ga 1.16 1.48 1.59; Zn -0.14 -2.27 -1.39; O 2.35 1.34 0.17; O 1.60 -0.34 2.18; O 1.60 -2.24 0.16; O -1.23 -2.46 0.35; O -0.47 2.44 1.33; O -3.06 0.24 -0.24; O 0.82 0.65 -3.12; In 3.21 -0.91 0.66; O -1.12 -1.61 -2.85", "imaginary_wavenumber_cm⁻¹": 94}, "end": {"metals_about_the_emptied_site": "Ga2Zn"}, "end_over_the_start_eV": {"r²SCAN": 0.78, "HSE06": 0.8, "DD-PBE0": 0.83, "HISS": 0.95, "HSE06, relaxed": 0.8}, "barrier_eV": {"r²SCAN": 0.98, "HSE06": 0.99, "DD-PBE0": 1.02, "HISS": 1.17, "HSE06, relaxed": 1.0}, "barrier's_range_across_methods": {"eV": 0.19, "percent_of_their_mean": 18}, "zero-point_change_eV": -0.04, "rates": {"100 °C": {"prefactor_THz": 17.0, "log10_of_the_rate_per_second": {"r²SCAN": 0.0, "HSE06": -0.2, "DD-PBE0": -0.6, "HISS": -2.5, "HSE06, relaxed": -0.2}, "range_in_decades": 2.5}, "250 °C": {"prefactor_THz": 14.0, "log10_of_the_rate_per_second": {"r²SCAN": 3.7, "HSE06": 3.6, "DD-PBE0": 3.3, "HISS": 1.9, "HSE06, relaxed": 3.5}, "range_in_decades": 1.8}, "400 °C": {"prefactor_THz": 13.0, "log10_of_the_rate_per_second": {"r²SCAN": 5.8, "HSE06": 5.7, "DD-PBE0": 5.4, "HISS": 4.4, "HSE06, relaxed": 5.6}, "range_in_decades": 1.4}}}], "notes": ["The search also has a saddle that r²SCAN converged from a structure to which HSE06 had carried a higher one."]}, {"charge": "0", "start": {"vacant_O_site_in_the_perfect_film": {"its_metals_(and_how_many_O_each_has)": "Ga at 1.84 Å (4 O), Ga at 1.88 Å (4 O), Zn at 2.03 Å (4 O)", "Bader_charge_e": -1.33, "electron's_potential_energy_over_the_mean_at_O_eV": -0.08}, "trapped_electrons": {"of_the_highest_filled_level": "Ga with 3 O has 21% (and gains 0.69 e), Ga with 3 O has 16% (and gains 0.50 e)", "closest_of_those_metals": "Ga–Ga at 2.53 Å, against 3.28 in the perfect film"}}, "search": "12 relaxations at neighbouring places, 22 NEBs and 29 saddles", "ionising": "It can give electrons to the conduction band. In r²SCAN the lowest such way found has its top 0.86 eV over the start. That is only an upper bound, and has no rate, since the band lies well over its true edge at this k-point. That way is lower than any hop that was found at this charge, so in r²SCAN it would probably ionise first.", "hops": [{"hop": "the vacancy moves", "saddles_on_the_way": 3, "film's_change": {"furthest_move": "O by 3.14 Å", "move_over_0.5_Å": "2 O, 1 Zn and 1 Ga", "bonds_broken": "2 In–O, 1 Ga–O and 2 Zn–O", "bonds_made": "3 Ga–O and 3 Zn–O"}, "saddle": {"its_unstable_mode_moves_most": "O", "moving_O's_metals": "Ga at 1.90 Å (4 O), In at 2.11 Å (5 O), In at 2.24 Å (5 O), Ga at 2.32 Å (4 O)", "atoms_within_3.5_Å_of_the_moving_O_xyz": "O 0.00 0.00 0.00; Ga -0.35 1.83 -0.39; In -0.36 -0.86 1.89; In 1.65 -0.89 -1.23; Ga -1.43 -1.23 -1.34; O 0.11 -2.26 -1.20; O 0.49 1.76 -2.01; O 0.01 2.50 1.31; O -1.78 -2.24 1.41; O -2.05 0.28 2.59; O 1.43 -2.23 2.01; O -2.09 2.59 -0.44; O -1.28 -0.66 -3.06; Zn -3.24 1.06 -0.74", "imaginary_wavenumber_cm⁻¹": 180}, "end": {"trapped_electrons": {"of_the_highest_filled_level": "In with 4 O has 21% (and gains 0.62 e), In with 4 O has 14% (and gains 0.40 e)", "closest_of_those_metals": "In–In at 3.03 Å, against 3.37 in the perfect film"}, "metals_about_the_emptied_site": "In3"}, "end_over_the_start_eV": {"r²SCAN": -0.01, "HSE06": -0.12, "DD-PBE0": -0.13, "HISS": -0.18, "HSE06, relaxed": -0.11}, "barrier_eV": {"r²SCAN": 1.18, "HSE06": 1.34, "DD-PBE0": 1.46, "HSE06, relaxed": 1.35}, "barrier's_range_across_methods": {"eV": 0.29, "percent_of_their_mean": 22}, "zero-point_change_eV": -0.01, "rates": {"100 °C": {"prefactor_THz": 680.0, "log10_of_the_rate_per_second": {"DD-PBE0": -4.9}}, "250 °C": {"prefactor_THz": 770.0, "log10_of_the_rate_per_second": {"DD-PBE0": 0.8}}, "400 °C": {"prefactor_THz": 820.0, "log10_of_the_rate_per_second": {"DD-PBE0": 4.0}}}, "notes": ["At the saddle, in HISS, the electrons lie in the conduction band, so there is no value.", "At the saddle, in r²SCAN, HSE06 and relaxed HSE06, the highest filled level lies over the conduction edge or within 0.3 eV of it, so in a larger cell the band may take its electrons.", "At the saddle, in DD-PBE0 and HISS, two electrons are unpaired, though the structure was found without spin.", "At the saddle, the program warns of gap_may_close in DD-PBE0 and HISS."]}]}], "note_on_the_runs": "A run of rough relaxations has up to four, with the time of all and the steps of the longest.", "run_times": ["rough r²SCAN relaxations of a search, in our DFT code, 9 runs (167 atoms): 222 to 543 s each on 8 vCPUs (AMD EPYC).", "rough r²SCAN bands, with their saddles and descents, in our DFT code, 60 runs (167 atoms): 111 to 1,987 s each on 8 vCPUs (AMD EPYC, AMD EPYC 9755, Intel Xeon).", "r²SCAN saddle search and single point, in our DFT code, 6 runs (167 atoms): 252 to 525 s each on 8 vCPUs (AMD EPYC, AMD EPYC 9755).", "HSE06 saddle search and single point, in our DFT code, 4 runs (167 atoms): 27 to 62 s each on one H200.", "a rough r²SCAN saddle and its descents, in our DFT code (167 atoms): 1,991 s on 4 vCPUs (Intel Xeon).", "single points in HSE06, DD-PBE0, HISS, with the search for lower states, in our DFT code, 2 runs (167 atoms): 39 s each on one H100.", "HSE06 saddle search and single point, in our DFT code (167 atoms): 30 s on one H100.", "r²SCAN relaxation and single point, in our DFT code, 4 runs (167 atoms): 156 to 276 s each on 8 vCPUs (AMD EPYC, AMD EPYC 9755).", "HSE06 relaxation and single point, in our DFT code (167 atoms): 23 s on one H100.", "the whole cell's rough r²SCAN force constants, by finite differences, in our DFT code, 5 runs (167 atoms): 156 to 426 s each on one H200.", "the whole cell's rough r²SCAN force constants, by finite differences, in our DFT code (167 atoms): 166 s on one H100.", "single points in HSE06, DD-PBE0, HISS, with the search for lower states, in our DFT code, 6 runs (167 atoms): 37 to 270 s each on one H200.", "HSE06 relaxation and single point, in our DFT code, 3 runs (167 atoms): 23 to 32 s each on one H200."]}